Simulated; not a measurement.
{"material": "P-4m2 AlInP₂(112) [zincblende (110)] on P2₁/c La₂Si₂O₇(011)", "family": "junctions of semiconductors and insulators", "design": {"substrate": "La2Si2O7", "film": "AlInP2", "fit": 1}, "method": "One abrupt interface between two stoichiometric slabs in vacuum, at 0 K, with the film strained to the substrate. Indices are on the axes of each space group's standard setting. Each crystal was relaxed beforehand in r²SCAN+rVV10 in VASP. The learned potential PET-MAD ranked its faces and endings, and with D3 chose the arrangement, and but for magnetic metals and some other magnets set the film's thinning and inner displacements and each slab's far face, which DFT holds as they are. r²SCAN+rVV10 in our DFT code (PAW, 480 eV, dipole correction) relaxed up to 6 Å on each side of the interface, and the same atoms of each slab alone, for up to three pairs of endings. The values are those of the pair with the highest work of separation less the cost of its two cuts, which is the potential's less what the bare slabs gain in DFT. Band edges are those of the unstrained bulk crystals in HSE06, plus any spin–orbit shift from r²SCAN in VASP, lined up by the atoms' potentials in each slab's middle, and followed to the interface along any field there.", "check_against_measurements": {"summary": "The valence offsets were compared with published measurements on 103 pairs, whatever face was measured, and the conduction offsets on 40, many of them derived from measured gaps. They were 0.91 and 0.93 eV off (root mean square). Half of the valence offsets were within 0.38 eV, but 19 missed by over 1 eV, and the worst by 3.9 eV. Sorted afterwards, those with a face that is said to be made neutral by a partly filled plane, or with a warning of a field, did no better than predicting no change, and those with a gap of over 6 eV were about 1.2 eV off. The work and the dipole are unchecked. About a fifth of the library was added after this comparison: most of its magnets, ordered alloys and semimetals, every crystal of over 24 atoms, and those with Pr, Nd or a noble gas.", "properties": {"valence offset": {"bar": "missed, with a mean error in a change of 0.92 eV, against a bar of 0.35 and 1.76 for predicting no change", "least_change_taken_as_resolved": "0.95 eV"}, "conduction offset": {"bar": "missed, with a mean error in a change of 0.70 eV, against a bar of 0.35 and 1.42 for predicting no change", "least_change_taken_as_resolved": "0.95 eV"}}}, "warnings": ["Only those faces of La₂Si₂O₇ that have small cells were tried, so it may have one of lower energy.", "AlInP₂ is a small ordered cell, which stands for a crystal whose mixed atoms are usually disordered. Its gap and band edges may differ from a random one's by a few tenths of an eV.", "Nothing tests how far the two crystals would react in time, or whether this interface could be grown. Other faces, endings or oxygen contents can give very different values."], "caution": "Some of these results are doubtful; see the notes after them.", "substrate": {"formula": "La2Si2O7", "space_group": "P2_1/c", "lattice_lengths_A": [5.424, 8.746, 14.177], "face": "(011)", "cells_in_the_ending": 1, "outer_planes_before_relaxing": "La, La at 0.4 Å, O₂ at 0.9 Å, O₃ at 1.4 Å (the cut goes through a plane of La₂O, and leaves it partly filled, with La)", "on_the_relaxed_bare_face": "each element's outermost atom lies at a depth of 0.0 Å for La, 0.2 Å for O and 1.2 Å for Si", "hse06_gap_eV": 6.95, "r2scan_rvv10_gap_without_spin_orbit_coupling_eV": 5.57, "spin_orbit_coupling_included": true, "bare_ionisation_energy_eV": 5.21, "bare_electron_affinity_eV": -1.74}, "film": {"formula": "AlInP2", "space_group": "P-4m2", "lattice_lengths_A": [4.0, 4.0, 5.688], "face": "(112)", "cells_in_the_ending": 1, "outer_planes_before_relaxing": "AlInP₂, AlInP₂ at 2.1 Å", "on_the_relaxed_bare_face": "each element's outermost atom lies at a depth of 0.0 Å for P, 0.7 Å for In and 0.8 Å for Al", "note": "The lattice lengths are the unstrained crystal's, and the bare levels the strained film's.", "hse06_gap_eV": 2.19, "r2scan_rvv10_gap_without_spin_orbit_coupling_eV": 1.84, "spin_orbit_coupling_included": true, "bare_ionisation_energy_eV": 5.72, "bare_electron_affinity_eV": 3.53}, "fit": "2 cells of AlInP₂(112) on 1 of La₂Si₂O₇(011), with [1-10] along [100], in 85.6 Å² and 204 atoms; the film is strained by −1.6% and −4.1% in the plane and +2.5% along its normal", "values": {"valence_offset_eV": 2.21, "conduction_offset_eV": -2.55, "work_of_separation_J_per_m2": 0.95, "shortest_distance_across_A": 1.8, "interface_dipole_eV": 2.72, "alignment": "straddling (type I), with the lower conduction edge in AlInP₂ and the higher valence edge in AlInP₂"}, "standard_errors": {}, "definitions": {"valence_offset_eV": "The film's valence edge less the substrate's.", "conduction_offset_eV": "The film's conduction edge less the substrate's.", "work_of_separation_J_per_m2": "The energy to part the interface into two relaxed slabs, with the film still strained.", "shortest_distance_across_A": "The shortest distance between an atom of the substrate and one of the film.", "interface_dipole_eV": "How far joining raises the film's levels against the substrate's, from where a common vacuum level puts them."}, "search": ["the learned potential PET-MAD, with D3's dispersion, relaxed 32 placings, and has a work of separation of 0.97 J/m² for this one", "La₂Si₂O₇ ends, before relaxing and in one cell of its face, in La, La at 0.4 Å, O₂ at 0.9 Å, O₃ at 1.4 Å (the cut goes through a plane of La₂O, and leaves it partly filled, with La)", "AlInP₂ ends, before relaxing and in one cell of its face, in AlInP₂, AlInP₂ at 2.1 Å", "AlInP₂'s indices are on its ordered cell's axes, and its (112) is the (110) face of its parent zincblende"], "other_endings": [], "bonding": "shortest distance across 1.80 Å (Al–O, the film's atom first); contacts within 1.17 times their covalent radii and 0.7 Å of both atoms' shortest: Al–O 2.3 per nm² at 1.80–1.87 Å, P–La 4.7 per nm² at 2.93–3.24 Å", "structure": {"cell_A": [[5.424, 0.0, 0.0], [-0.094, 15.782, 0.0], [0.0, 0.0, 53.76]], "symbols": "La La O O O O O La O Si O O Si O Si Si O O O La O O O O La O O O Si Si O Si O O Si O La O O O O O La La La La O O O O O La O Si O O Si O Si Si O O O La O O O O La O O O Si Si O Si O O Si O La O O O O O La La La La O O O O O La O Si O O Si O Si Si O O O La O O O O La O O O Si Si O Si O O Si O La O O O O O La La P In Al P P In Al P P In Al P P In Al P P In Al P P In Al P P In Al P P In Al P P In Al P P In Al P P In Al P P In Al P P In Al P P In Al P P In Al P P In Al P P In Al P P In Al P", "substrate_atoms": 132, "positions_from_the_learned_potential_A": [[4.16, 8.81, 6.95], [4.36, 2.79, 7.15], [2.6, 10.46, 7.16], [-0.06, 10.71, 7.52], [1.25, 2.45, 7.38], [4.0, 0.8, 7.76], [0.51, 7.66, 7.61], [3.93, 12.67, 8.16], [2.92, 4.25, 8.35], [1.4, 10.67, 8.26], [3.04, 7.55, 8.47], [0.16, 4.46, 8.42], [1.49, 3.54, 8.56], [5.3, 14.54, 8.83], [1.48, 7.85, 8.9], [4.06, 15.57, 9.01], [1.75, 12.05, 8.99], [2.79, 14.56, 9.15], [1.4, 9.43, 9.33], [4.2, 5.78, 9.8], [1.45, 2.93, 10.1], [1.0, 6.94, 10.13], [4.53, 12.32, 10.24], [4.27, 0.71, 10.36], [1.28, 13.65, 10.74], [3.96, 10.02, 11.32], [2.75, 4.85, 11.48], [3.74, 7.36, 11.57], [1.52, 3.78, 11.48], [4.14, 11.61, 11.63], [0.16, 4.64, 11.76], [4.21, 0.27, 11.91], [-0.08, 15.01, 12.26], [2.79, 12.22, 12.3], [3.97, 8.76, 12.31], [2.75, 15.26, 12.34], [1.4, 6.82, 12.46], [-0.04, 11.92, 12.63], [1.87, 2.88, 12.78], [4.5, 1.54, 12.87], [5.34, 8.67, 13.2], [2.75, 8.84, 13.41], [4.08, 3.81, 13.6], [1.36, 0.88, 13.76], [4.07, 13.66, 14.03], [1.35, 10.73, 14.19], [2.68, 5.7, 14.38], [0.09, 5.87, 14.59], [0.93, 13.0, 14.93], [3.55, 11.66, 15.02], [0.04, 2.62, 15.17], [4.02, 7.72, 15.33], [2.58, 15.06, 15.46], [1.45, 5.78, 15.49], [2.63, 2.32, 15.5], [-0.01, 15.32, 15.53], [1.21, 14.27, 15.88], [5.3, 9.88, 15.99], [1.28, 2.92, 16.18], [3.94, 10.74, 16.28], [1.74, 7.15, 16.29], [2.71, 9.69, 16.39], [1.45, 4.51, 16.49], [4.11, 0.99, 16.97], [1.22, 13.83, 17.44], [0.89, 2.11, 17.52], [4.54, 7.59, 17.56], [4.11, 11.64, 17.63], [1.32, 8.71, 18.1], [3.98, 5.18, 18.58], [2.71, 0.0, 18.68], [3.69, 2.54, 18.79], [1.39, 14.73, 18.79], [4.15, 6.77, 18.89], [0.03, 15.59, 19.08], [4.12, 11.21, 19.19], [5.34, 10.16, 19.54], [2.79, 7.38, 19.58], [3.97, 3.91, 19.59], [2.75, 10.42, 19.62], [1.4, 1.97, 19.74], [5.38, 7.08, 19.91], [1.78, 13.81, 20.06], [4.4, 12.47, 20.15], [5.34, 3.82, 20.48], [2.75, 3.99, 20.69], [3.98, 14.75, 20.88], [1.26, 11.81, 21.04], [4.07, 8.82, 21.31], [1.35, 5.88, 21.47], [2.68, 0.85, 21.66], [0.09, 1.02, 21.87], [0.93, 8.15, 22.21], [3.55, 6.81, 22.3], [-0.05, 13.55, 22.45], [4.02, 2.88, 22.61], [2.58, 10.21, 22.74], [1.45, 0.93, 22.75], [2.53, 13.25, 22.81], [-0.01, 10.48, 22.76], [1.21, 9.43, 23.14], [5.27, 5.1, 23.37], [1.18, 13.86, 23.47], [3.89, 5.95, 23.64], [1.7, 2.33, 23.49], [2.7, 4.85, 23.64], [1.35, 15.46, 23.76], [4.07, 11.83, 24.34], [1.13, 8.95, 24.67], [0.78, 13.12, 24.84], [4.45, 2.47, 24.78], [3.93, 6.81, 25.06], [1.2, 3.83, 25.29], [3.64, 0.32, 26.29], [2.57, 10.86, 25.87], [3.58, 13.44, 26.19], [1.31, 9.84, 26.02], [4.09, 1.93, 26.23], [0.07, 10.86, 26.24], [3.88, 6.05, 26.54], [5.26, 5.27, 26.63], [2.76, 2.59, 26.85], [4.08, 14.72, 26.99], [2.46, 5.33, 26.59], [1.41, 12.65, 26.99], [0.02, 2.14, 27.08], [1.52, 8.8, 27.21], [3.82, 6.9, 28.02], [0.23, 14.81, 27.26], [3.17, 14.7, 28.42], [1.21, 6.8, 27.9], [1.63, 0.88, 27.93], [5.37, 0.53, 46.81], [4.24, 2.62, 46.1], [4.24, 14.4, 46.06], [0.07, 12.56, 46.62], [2.51, 14.36, 44.51], [1.15, 0.62, 44.55], [1.12, 12.47, 44.5], [2.49, 10.58, 44.3], [5.23, 12.39, 42.5], [3.81, 14.45, 42.35], [3.9, 2.6, 42.36], [5.32, 0.73, 42.32], [2.55, 2.53, 40.42], [1.09, 12.48, 40.33], [1.17, 0.64, 40.33], [2.48, 14.55, 40.24], [5.28, 0.57, 38.37], [3.86, 2.62, 38.27], [3.8, 14.46, 38.27], [5.2, 12.59, 38.18], [2.48, 14.39, 36.31], [1.16, 0.66, 36.22], [1.1, 12.5, 36.22], [2.5, 10.62, 36.13], [5.22, 12.44, 34.24], [3.75, 14.45, 34.13], [3.9, 2.67, 34.21], [5.24, 0.75, 34.12], [2.47, 2.62, 32.31], [1.01, 12.53, 32.01], [1.18, 0.66, 32.22], [2.46, 14.56, 31.96], [5.33, 0.59, 30.28], [4.09, 10.47, 30.41], [3.89, 14.48, 30.06], [5.2, 12.57, 29.79], [5.32, 8.42, 46.81], [4.2, 10.51, 46.1], [4.29, 6.51, 46.06], [0.12, 4.66, 46.62], [2.56, 6.47, 44.51], [1.1, 8.51, 44.55], [1.17, 4.58, 44.5], [2.54, 2.69, 44.3], [5.27, 4.5, 42.5], [3.86, 6.56, 42.35], [3.85, 10.49, 42.36], [5.27, 8.62, 42.32], [2.51, 10.42, 40.42], [1.14, 4.59, 40.33], [1.13, 8.54, 40.33], [2.53, 6.66, 40.24], [5.23, 8.46, 38.37], [3.81, 10.52, 38.27], [3.85, 6.57, 38.27], [5.25, 4.7, 38.18], [2.53, 6.5, 36.31], [1.11, 8.55, 36.22], [1.15, 4.61, 36.22], [2.55, 2.73, 36.13], [5.26, 4.57, 34.26], [3.79, 6.59, 34.1], [3.85, 10.55, 34.2], [5.22, 8.64, 34.08], [2.46, 10.48, 32.27], [1.09, 4.72, 32.09], [1.18, 8.53, 32.16], [2.6, 6.69, 31.83], [0.08, 8.51, 30.13], [4.14, 2.73, 30.49], [4.1, 6.68, 29.87], [5.38, 4.69, 29.83]], "relaxed_positions_A": [[4.16, 8.81, 6.95], [4.36, 2.79, 7.15], [2.6, 10.46, 7.16], [-0.06, 10.71, 7.52], [1.25, 2.45, 7.38], [4.0, 0.8, 7.76], [0.51, 7.66, 7.61], [3.93, 12.67, 8.16], [2.92, 4.25, 8.35], [1.4, 10.67, 8.26], [3.04, 7.55, 8.47], [0.16, 4.46, 8.42], [1.49, 3.54, 8.56], [5.3, 14.54, 8.83], [1.48, 7.85, 8.9], [4.06, 15.57, 9.01], [1.75, 12.05, 8.99], [2.79, 14.56, 9.15], [1.4, 9.43, 9.33], [4.2, 5.78, 9.8], [1.45, 2.93, 10.1], [1.0, 6.94, 10.13], [4.53, 12.32, 10.24], [4.27, 0.71, 10.36], [1.28, 13.65, 10.74], [3.96, 10.02, 11.32], [2.75, 4.85, 11.48], [3.74, 7.36, 11.57], [1.52, 3.78, 11.48], [4.14, 11.61, 11.63], [0.16, 4.64, 11.76], [4.21, 0.27, 11.91], [-0.08, 15.01, 12.26], [2.79, 12.22, 12.3], [3.97, 8.76, 12.31], [2.75, 15.26, 12.34], [1.4, 6.82, 12.46], [-0.04, 11.92, 12.63], [1.87, 2.88, 12.78], [4.5, 1.54, 12.87], [5.34, 8.67, 13.2], [2.75, 8.84, 13.41], [4.08, 3.81, 13.6], [1.36, 0.88, 13.76], [4.07, 13.66, 14.03], [1.35, 10.73, 14.19], [2.68, 5.7, 14.38], [0.09, 5.87, 14.59], [0.93, 13.0, 14.93], [3.55, 11.66, 15.02], [0.04, 2.62, 15.17], [4.02, 7.72, 15.33], [2.58, 15.06, 15.46], [1.45, 5.78, 15.49], [2.63, 2.32, 15.5], [-0.01, 15.32, 15.53], [1.21, 14.27, 15.88], [5.3, 9.88, 15.99], [1.28, 2.92, 16.18], [3.94, 10.74, 16.28], [1.74, 7.15, 16.29], [2.71, 9.69, 16.39], [1.45, 4.51, 16.49], [4.11, 0.99, 16.97], [1.22, 13.83, 17.44], [0.89, 2.11, 17.52], [4.54, 7.59, 17.56], [4.11, 11.64, 17.63], [1.32, 8.71, 18.1], [3.98, 5.18, 18.58], [2.71, 0.0, 18.68], [3.69, 2.54, 18.79], [1.39, 14.73, 18.79], [4.15, 6.77, 18.89], [0.03, 15.59, 19.08], [4.12, 11.21, 19.19], [5.34, 10.16, 19.54], [2.79, 7.38, 19.58], [3.97, 3.91, 19.59], [2.75, 10.42, 19.62], [1.4, 1.97, 19.74], [5.38, 7.08, 19.91], [1.78, 13.81, 20.06], [4.4, 12.47, 20.15], [5.34, 3.82, 20.48], [2.75, 3.99, 20.69], [3.98, 14.75, 20.88], [1.26, 11.81, 21.04], [4.07, 8.82, 21.31], [1.35, 5.88, 21.47], [2.68, 0.85, 21.66], [0.09, 1.02, 21.87], [0.93, 8.15, 22.21], [3.55, 6.81, 22.3], [-0.05, 13.55, 22.45], [4.02, 2.88, 22.61], [2.58, 10.21, 22.74], [1.45, 0.93, 22.75], [2.53, 13.25, 22.82], [-0.01, 10.48, 22.78], [1.21, 9.42, 23.14], [5.27, 5.1, 23.39], [1.17, 13.87, 23.47], [3.89, 5.95, 23.64], [1.7, 2.33, 23.51], [2.7, 4.85, 23.65], [1.35, 15.47, 23.78], [4.06, 11.84, 24.3], [1.14, 8.93, 24.67], [0.76, 13.13, 24.84], [4.45, 2.5, 24.81], [3.93, 6.82, 25.07], [1.21, 3.84, 25.28], [3.64, 0.32, 26.29], [2.57, 10.86, 25.86], [3.56, 13.44, 26.19], [1.32, 9.84, 26.01], [4.08, 1.94, 26.25], [0.06, 10.85, 26.24], [3.89, 6.07, 26.55], [5.27, 5.29, 26.64], [2.75, 2.59, 26.88], [4.06, 14.72, 27.0], [2.48, 5.33, 26.62], [1.39, 12.64, 26.97], [-0.01, 2.15, 27.13], [1.53, 8.82, 27.23], [3.84, 6.91, 28.05], [0.22, 14.81, 27.28], [3.17, 14.71, 28.44], [1.21, 6.81, 27.88], [1.62, 0.86, 27.91], [5.39, 0.55, 46.86], [4.26, 2.64, 46.15], [4.26, 14.42, 46.1], [0.09, 12.57, 46.67], [2.53, 14.38, 44.55], [1.17, 0.63, 44.59], [1.14, 12.49, 44.54], [2.51, 10.6, 44.34], [5.24, 12.41, 42.54], [3.83, 14.47, 42.39], [3.92, 2.62, 42.4], [5.34, 0.75, 42.36], [2.57, 2.55, 40.46], [1.11, 12.5, 40.37], [1.19, 0.66, 40.37], [2.5, 14.57, 40.28], [5.3, 0.59, 38.41], [3.88, 2.64, 38.31], [3.82, 14.48, 38.32], [5.22, 12.61, 38.22], [2.5, 14.41, 36.35], [1.18, 0.68, 36.26], [1.12, 12.52, 36.26], [2.52, 10.64, 36.17], [5.25, 12.44, 34.28], [3.77, 14.45, 34.17], [3.91, 2.68, 34.23], [5.26, 0.76, 34.16], [2.5, 2.63, 32.32], [1.03, 12.53, 32.05], [1.2, 0.67, 32.25], [2.49, 14.56, 31.98], [5.37, 0.6, 30.31], [4.11, 10.49, 30.38], [3.92, 14.49, 30.06], [5.25, 12.59, 29.81], [5.34, 8.44, 46.86], [4.21, 10.53, 46.15], [4.31, 6.53, 46.1], [0.14, 4.68, 46.67], [2.58, 6.48, 44.55], [1.12, 8.52, 44.59], [1.18, 4.6, 44.54], [2.56, 2.71, 44.34], [5.29, 4.52, 42.54], [3.88, 6.58, 42.39], [3.87, 10.51, 42.4], [5.29, 8.64, 42.36], [2.53, 10.44, 40.46], [1.16, 4.61, 40.37], [1.15, 8.55, 40.37], [2.55, 6.68, 40.28], [5.25, 8.48, 38.41], [3.83, 10.53, 38.31], [3.87, 6.59, 38.32], [5.27, 4.71, 38.22], [2.55, 6.52, 36.35], [1.13, 8.57, 36.26], [1.17, 4.63, 36.26], [2.57, 2.75, 36.17], [5.28, 4.58, 34.29], [3.81, 6.6, 34.13], [3.87, 10.56, 34.22], [5.25, 8.65, 34.12], [2.5, 10.49, 32.29], [1.1, 4.73, 32.1], [1.18, 8.54, 32.18], [2.63, 6.7, 31.85], [0.11, 8.53, 30.14], [4.17, 2.73, 30.49], [4.12, 6.7, 29.89], [5.4, 4.71, 29.85]], "largest_force_eV_per_A": 0.075}, "notes_on_the_results": {"warnings": ["Alone, the slab of La₂Si₂O₇ has states deep in its gap, as a face that isn't fully reconstructed does. Its bare levels, the dipole and the work may therefore be far from a real surface's, and so may the line-up where the crystals hardly bond."]}, "run_times": ["structure search with the learned potential PET-MAD and D3 (204 atoms): 1,080 s on 16 vCPUs (AMD EPYC).", "r²SCAN+rVV10 potentials and edges of a bulk crystal in our DFT code, 2 runs (4 to 44 atoms): 5 to 11 s each on 16 vCPUs (AMD EPYC).", "HSE06 band edges of a bulk crystal in our DFT code (44 atoms): 19 s on 60 vCPUs (AMD EPYC).", "HSE06 band edges of a bulk crystal in our DFT code (4 atoms): 7 s on 16 vCPUs (AMD EPYC).", "r²SCAN+rVV10 relaxation of a slab in our DFT code, 3 runs (72 to 204 atoms): 48 to 574 s each on 16 vCPUs (AMD EPYC).", "r²SCAN+rVV10 single point of a slab in our DFT code, 3 runs (72 to 204 atoms): 35 to 227 s each on 16 vCPUs (Intel Xeon)."]}